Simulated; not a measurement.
{"material": "amorphous Al₆₆Si₃₄ oxide", "family": "silicate, aluminate and oxynitride glasses", "design": {"Al": 66, "Mg": 0, "Sr": 0, "La": 0, "Y": 0, "Sc": 0, "Ta": 0, "Ti": 0, "nitrogen": 0}, "nominal_atomic_percent": {"Al": 24.72, "Si": 12.73, "O": 62.55}, "method": "One small cell of this glass, which a learned potential quenched from the melt. r²SCAN in the DFT code relaxed the atoms without spin, in a cell whose volume the potential had set, and HSE06 was run on the result. A gap lies between a cell's highest filled and lowest empty levels at Γ, so tail and defect states count. The formation energy is from the elements' crystals and O₂ and N₂ molecules, with no correction. The quench is many orders of magnitude faster than any real melt's, and the glass has no hydrogen or pores, so a deposited film may be denser or lighter. This composition may crystallise or unmix when it is really melted.", "check_against_measurements": "None of these values has been checked against measurements.", "atoms_in_the_cell": {"Al": 20, "O": 50, "Si": 10}, "shows_crystalline_order": false, "formation_energy_ev_per_atom": -3.044, "r2scan_gap_ev": 4.4, "hse06_gap_ev": 5.521, "relaxation": {"converged": true, "steps": 4, "energy_change_ev": -0.051, "largest_force_left_ev_per_angstrom": 0.051}, "structure_from_the_learned_potential": {"cubic_cell_side_angstrom": 10.026, "positions_angstrom": {"Al": [[0.29, 3.438, 2.383], [1.086, 8.686, 3.508], [4.339, 3.767, 8.237], [3.605, 6.83, 4.519], [0.098, 1.026, 4.503], [3.079, 1.031, 2.937], [1.953, 2.652, 0.279], [0.533, 0.129, 8.307], [8.882, 2.512, 9.626], [7.937, 1.57, 6.947], [5.879, 9.021, 2.944], [5.204, 6.566, 1.898], [3.463, 4.088, 2.668], [2.667, 8.832, 6.164], [7.596, 8.266, 0.932], [8.003, 1.423, 2.232], [3.938, 3.812, 5.505], [6.221, 3.644, 0.871], [5.283, 2.193, 3.513], [7.196, 3.613, 4.66]], "O": [[1.617, 6.489, 9.977], [5.591, 3.791, 9.35], [5.851, 8.074, 1.326], [7.898, 5.946, 7.34], [3.428, 2.54, 3.812], [0.582, 2.168, 5.715], [2.829, 4.041, 9.348], [7.768, 7.926, 9.259], [7.649, 5.131, 3.973], [9.073, 4.551, 1.843], [6.896, 8.905, 4.361], [5.512, 3.302, 4.924], [4.979, 3.237, 2.064], [7.077, 2.216, 3.496], [9.571, 1.813, 2.981], [8.212, 8.421, 6.643], [9.08, 1.24, 8.314], [9.628, 9.082, 4.339], [0.705, 4.098, 3.979], [7.551, 2.412, 0.795], [2.854, 8.824, 0.079], [4.167, 2.453, 7.099], [7.847, 3.328, 6.326], [4.444, 0.556, 8.92], [3.993, 9.94, 6.356], [2.996, 1.268, 1.132], [6.513, 5.311, 1.626], [7.512, 9.819, 1.862], [4.807, 7.452, 3.41], [4.794, 0.454, 3.107], [3.608, 7.213, 6.33], [2.272, 7.993, 4.567], [3.76, 5.619, 1.379], [5.881, 7.435, 7.483], [6.355, 0.977, 7.205], [0.328, 8.925, 9.554], [4.702, 4.96, 6.918], [1.652, 0.356, 3.655], [1.244, 9.413, 6.914], [3.958, 6.355, 8.91], [0.253, 2.542, 0.591], [10.003, 4.711, 6.462], [2.016, 3.664, 1.777], [3.691, 5.132, 4.111], [2.364, 4.086, 6.131], [1.133, 8.101, 1.937], [8.296, 7.107, 2.074], [8.5, 0.734, 5.514], [8.701, 3.912, 8.693], [1.89, 1.182, 9.026]], "Si": [[4.764, 0.929, 7.323], [8.63, 4.536, 7.244], [2.961, 5.61, 9.951], [8.21, 9.151, 5.2], [7.489, 7.458, 7.761], [1.388, 8.078, 0.37], [8.012, 5.577, 2.438], [3.117, 0.339, 9.777], [0.932, 3.748, 5.522], [4.591, 6.509, 7.428]]}}, "structure_relaxed_by_dft": {"cubic_cell_side_angstrom": 10.026, "positions_angstrom": {"Al": [[0.285, 3.462, 2.38], [1.081, 8.68, 3.521], [4.345, 3.751, 8.242], [3.603, 6.835, 4.515], [0.077, 1.028, 4.49], [3.076, 1.029, 2.951], [1.943, 2.65, 0.276], [0.52, 0.125, 8.34], [8.874, 2.535, 9.618], [7.944, 1.576, 6.933], [5.89, 9.024, 2.932], [5.216, 6.57, 1.889], [3.46, 4.084, 2.665], [2.664, 8.816, 6.203], [7.602, 8.277, 0.915], [8.005, 1.434, 2.228], [3.932, 3.817, 5.502], [6.219, 3.656, 0.868], [5.278, 2.199, 3.513], [7.191, 3.625, 4.651]], "O": [[1.617, 6.495, 9.969], [5.609, 3.789, 9.335], [5.856, 8.084, 1.317], [7.874, 5.939, 7.297], [3.428, 2.539, 3.811], [0.566, 2.167, 5.702], [2.837, 4.045, 9.344], [7.775, 7.893, 9.244], [7.661, 5.134, 3.956], [9.081, 4.57, 1.818], [6.88, 8.896, 4.37], [5.503, 3.302, 4.922], [4.977, 3.239, 2.059], [7.064, 2.222, 3.486], [9.564, 1.836, 2.975], [8.208, 8.424, 6.642], [9.079, 1.248, 8.311], [9.613, 9.078, 4.329], [0.729, 4.111, 3.97], [7.549, 2.42, 0.792], [2.841, 8.826, 0.061], [4.17, 2.434, 7.117], [7.846, 3.323, 6.317], [4.466, 0.563, 8.947], [3.996, 9.921, 6.382], [2.994, 1.264, 1.141], [6.523, 5.321, 1.616], [7.516, 9.825, 1.867], [4.804, 7.457, 3.4], [4.788, 0.453, 3.113], [3.612, 7.192, 6.332], [2.272, 8.005, 4.593], [3.769, 5.625, 1.37], [5.873, 7.443, 7.484], [6.366, 0.968, 7.208], [0.3, 8.955, 9.632], [4.708, 4.947, 6.925], [1.641, 0.35, 3.647], [1.259, 9.356, 6.999], [3.968, 6.356, 8.908], [0.244, 2.535, 0.585], [10.002, 4.711, 6.443], [2.016, 3.665, 1.764], [3.69, 5.132, 4.107], [2.364, 4.06, 6.141], [1.189, 8.05, 1.964], [8.297, 7.13, 2.08], [8.486, 0.732, 5.492], [8.686, 3.933, 8.686], [1.899, 1.184, 9.032]], "Si": [[4.773, 0.919, 7.346], [8.632, 4.537, 7.228], [2.965, 5.616, 9.945], [8.196, 9.151, 5.194], [7.485, 7.448, 7.741], [1.388, 8.074, 0.387], [8.023, 5.588, 2.428], [3.122, 0.348, 9.782], [0.931, 3.742, 5.519], [4.6, 6.496, 7.426]]}}, "run_times": ["a learned potential's quench at 7 K/ps in LAMMPS, 4 melts to a run, 4 runs (398 to 403 atoms): 3,167 to 3,289 s each on 4 vCPUs (Intel Xeon).", "a learned potential's quench of 6 small cells in LAMMPS (80 atoms): 170 s on 4 vCPUs (Intel Xeon).", "r²SCAN relaxation, 6 runs (80 to 83 atoms): 14 to 35 s each on 16 vCPUs (AMD EPYC).", "r²SCAN single point, 6 runs (80 to 83 atoms): 6 to 9 s each on 16 vCPUs (AMD EPYC, Intel Xeon).", "HSE06 single point, 6 runs (80 to 83 atoms): 12 to 26 s each on 16 vCPUs (AMD EPYC)."]}